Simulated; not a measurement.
{"formula": "Ba5As4", "space_group": "Cmce", "property": "relaxed structure and formation energy", "method": {"name": "r²SCAN+rVV10", "program": "dft"}, "notes": ["A learned potential took the relaxation's first steps, and DFT finished it. No distortion of lower symmetry was looked for, except any that an order of spins or orbitals brings, so the crystal may be unstable against one.", "The hull is built from a list of measured and predicted phases of these elements, in the same method. Most of those were relaxed by a learned potential and then loosely by DFT, which in a few left the potential's cell as it was.", "A label such as Ba1 counts that element's sites, in the structure's order.", "The formation energy is relative to bcc Ba and grey As."], "caution": "Some of these results are doubtful; see the notes after them.", "values": {"formation_energy_eV_per_atom": -1.375, "energy_above_hull_meV_per_atom": 0, "cohesive_energy_eV_per_atom": 3.97, "band_gap_eV": 0.8, "gap_is_direct": false, "least_direct_gap_eV": 1.12, "density_g_per_cm3": 5.28, "volume_Å3_per_atom": 34.46, "magnetic_order": "none", "dimensions_of_bonding": 3, "is_polar": false, "nearest_neighbours_Å": {"As–As": 2.54, "Ba–As": 3.28}, "neighbours": {"Ba1": "6 As (2 at 3.34, 2 at 3.49 and 2 at 3.53 Å) [BaAs₆ octahedron]", "Ba2": "6 As at 3.28 to 3.72 Å", "As1": "7 Ba at 3.28 to 3.35 Å", "As2": "1 As at 2.54 Å and 8 Ba at 3.43 to 3.72 Å"}, "shortest_distances_of_other_pairs_Å": {"Ba–Ba": 3.77}, "lowest_mixture_of_other_formulas": [{"formula": "Ba11As10", "space_group": "Immm", "share_of_atoms": 0.583, "formation_energy_eV_per_atom": -1.322, "structure_is_by_analogy": true}, {"formula": "Ba3As2", "space_group": "I-42d", "share_of_atoms": 0.417, "formation_energy_eV_per_atom": -1.353, "structure_is_by_analogy": true}], "energy_above_that_mixture_meV_per_atom": -40}, "structure": {"cell": {"a": 16.849, "b": 8.544, "c": 8.618}, "sites": [["Ba", "4a", 0, 0, 0], ["Ba", "16g", 0.1469, 0.1689, 0.3357], ["As", "8d", 0.198, 0, 0], ["As", "8f", 0, 0.1051, 0.6042]], "relaxed_in": "r²SCAN+rVV10", "before_relaxation": {"source": "a guess, made by putting other elements into another crystal's structure, and relaxing or resizing it with learned potentials", "space_group": "Pnma", "cell": {"a": 8.615, "b": 17.065, "c": 8.698}, "sites": [["Ba", "4c", 0.2455, 0.25, 0.0033], ["Ba", "8d", 0.0723, 0.1024, 0.6672], ["Ba", "8d", 0.09, 0.6038, 0.8398], ["As", "4c", 0.1391, 0.25, 0.401], ["As", "4c", 0.3469, 0.25, 0.6086], ["As", "8d", 0.2459, 0.0527, 0.0064]]}}, "notes_on_the_results": {"notes": ["The crystal's relaxation began in space group Pnma with 36 atoms in the primitive cell, and ended within 0.03 Å of the higher symmetry of space group Cmce.", "Through its 6 As, Ba1 shares faces with 8 Ba, and corners with 16 Ba (Ba–As–Ba 120 to 142°). Through its 6 As, Ba2 shares faces with 4 Ba, edges with 7 Ba, and corners with 13 Ba (Ba–As–Ba 114 to 150°).", "Another structure of this formula, one built by analogy with a form of Ba₅P₄, in space group Pnma, is level with the crystal, and has nearly the same volume.", "The relaxed crystal is itself among the listed phases, one built by analogy with a form of Ba₅P₄.", "No moments survive from a start with parallel spins.", "The band gap is indirect, from Γ to a point near k = (0, 0.46, 0). The least direct gap lies at a point near k = (0, 0.39, 0). Here k is in the reciprocal axes of the conventional cell.", "At its size, the gap in r²SCAN+rVV10 is typically 20 to 40% too narrow, by our tests, and can be under half the real one."], "on_the_method": {"known_error": "On compounds with a large volume per atom in our tests, it missed measured formation enthalpies by 0.06 eV per atom and volumes by 1.7% on average. Its competing phases and elements may have used any of our builds. Put on one zero, their energies agreed within 0.13 meV per atom in nine of ten, but about one magnetic run in fifty ended in another state."}}, "run_times": {"relaxation_and_ground_state": ["The learned potential PET-MAD, first guess at the structure, which DFT may not use (36 atoms): 13 s on 4 vCPUs (Intel Xeon).", "r²SCAN+rVV10 single point, 3 runs: from 12 s (18 atoms, 72 k-points) to 28 s (36 atoms, 8 k-points, spin-polarised) on 16 vCPUs (Intel Xeon), summing to 55 s.", "r²SCAN+rVV10 relaxation, 4 runs: from 9 s (18 atoms, 36 k-points, 2 steps) to 39 s (36 atoms, 36 k-points, 2 steps) on 16 vCPUs, summing to 98 s.", "r²SCAN+rVV10 single point with band energies, 3 runs (18 atoms, 36 k-points): from 14 s (bands at 63 k-points) to 29 s (bands at 38 k-points) on 16 vCPUs, summing to 63 s.", "Together these used 58 vCPU-minutes."]}}